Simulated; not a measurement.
{"reaction": "Pt(CH3)2(cod) + Al(CH3)2Cl → Pt(CH3)(cod)Cl + Al(CH3)3", "what": "Exchange of ligands in the gas: CH3 on Pt changes places with Cl on the Al of Al(CH3)2Cl.", "abbreviations": {"cod": "1,5-cyclooctadiene, C8H12"}, "about": "One reaction of two uncharged molecules in the gas. The first is a precursor for atomic layer or chemical vapour deposition, a fragment of one or the product of its earlier exchanges, and the other a co-reactant, etchant, by-product or radical that it may meet. Such reactions run where doses overlap, and are only analogues of those on a surface. The reaction was listed by rule, so the same pair may react faster in another way, and its molecules may never have been made. Each is taken as a monomer, though some, such as BH3 and many of Al's, dimerise. Formulas show which atoms are joined, and no multiple bonds.", "method": {"program": "PySCF 2.15.1, in Gaussian basis sets with density fitting. Elements beyond Kr have scalar-relativistic core potentials, and lighter ones no relativity.", "search": "The learned potential OrbMol-v2 searched each molecule's shapes, conformers and spins. It sought the path from random guesses with the bonds half made, and by drawing the free molecules together, and followed each saddle down on both sides. Isomers of one complex are taken to interconvert freely.", "structures": "The lowest few forms of each molecule and the lowest path's saddles were relaxed in ωB97X-D3(BJ), in def2-TZVP with def2-SVP on C and H. So were that path's intermediates, and the reactants' complex and the deepest one where the potential binds them by over 34 kJ/mol, in one whole spin. That functional also gave the harmonic vibrations (by finite differences), the dipoles, the Mayer bond orders and the Hirshfeld charges, whose free atoms are spherical, spin-restricted Hartree–Fock ones.", "energies": "Single points on those structures in def2-TZVPD, with no counterpoise correction. ωB97M-V is the main method, and each molecule has the spin that is lowest in it. Open shells are unrestricted, and so is a singlet saddle, pair's complex or molecule with a partly filled d shell, where ωB97X-D3(BJ) finds that lower. Those states were tested for stability only in that functional, from which the others start. The d⁰ molecules of Cr, Ru and Os were tested too, unless a doubt says otherwise, but are taken as open shells only where all four functionals prefer that by 8 kJ/mol or more, since exact exchange favours it. Other singlet molecules are restricted and untested. r²SCAN has no exact exchange, and usually puts barriers too low. Spin–orbit coupling is left out, but for the levels of free O, OH and halogen atoms, which are from separate first-order PBE0 runs in our DFT code.", "thermal_terms": "Ideal gases at 1 bar, of rigid rotors with unscaled harmonic vibrations, each in one conformer. The entropy of modes under about 100 cm⁻¹ is damped by Grimme's formula. All the methods share these terms.", "rates": "Transition-state theory from the free reactants over each saddle, with Eckart's tunnelling. That is in series with their meeting, as hard spheres 5 Å across, and with the products' parting, by detailed balance with such a meeting (or for a single product, with its falling apart at kT/h). They're forward rates, in the limit of high pressure, with any complex in a steady state. An error of 10 kJ/mol changes one eightfold at 300 °C. The shared entropies' error can be tenfold too, and isn't in the spread."}, "known_errors": ["Against measurements on small molecules, ωB97M-V missed three of our five marks. Its reaction enthalpies are off by 7 kJ/mol on average (8%) in 27 cases with no transition metal, which passed, and by 20 (24%) in 14 with one, which missed. Its 16 rates of abstraction are off threefold on average, which passed. Its 12 other rates are off twentyfold, and their changes between like cases by 106%, which missed. The worst are its only two of transition metals: Ti(NMe2)4 with NH3 is ten million times too slow, for no known reason, and Fe(CO)4 with H2, which changes spin, 20,000 times too fast. Its 20 activation energies are off by 7 kJ/mol (42%), which missed. In that order CCSD(T), which lacks that Ti case, is off by 6%, 16%, elevenfold, eightfold and 21%. Four more cases have no calculated rate. Nearly all the rates are of silanes and germanes, and none is of Mo, W, Ru, Rh or Ir, nor of an exchange between centres, a silylation, an addition to an oxo or a transfer of O.", "In 47 random cases with a rate, most of them small, a separate search from other random starts gave one over ten times higher in 1 (2%), by 300,000 times, and over ten times lower in 2.", "DFT refines only the potential's lowest saddle for a stage, unless that fails. "], "molecules": {"Pt(CH3)2(cod)": {"spin": "singlet", "reacting_bonds": ["Pt–C 2.06 Å, order 0.93"], "charges_e": ["Pt +0.36"], "dipole_D": 3.82, "symmetry_number": 2}, "Al(CH3)2Cl": {"spin": "singlet", "reacting_bonds": ["Al–Cl 2.11 Å, order 1.14"], "charges_e": ["Al +0.58"], "dipole_D": 2.18, "symmetry_number": 2}, "Pt(CH3)(cod)Cl": {"spin": "singlet", "reacting_bonds": ["Pt–Cl 2.31 Å, order 0.78"], "charges_e": ["Pt +0.39"], "dipole_D": 6.58, "symmetry_number": 1}, "Al(CH3)3": {"spin": "singlet", "reacting_bonds": ["Al–C 1.96 Å, order 1.05"], "dipole_D": 0.01, "symmetry_number": 6}}, "reaction_enthalpy_at_298_K_kJ_mol": {"ωB97M-V": 52.0, "PW6B95-D3(BJ)": 49.3, "PBE0-D3(BJ)": 49.7, "r²SCAN-D4": 51.9, "range": "2.7 kJ/mol, 5% of their mean size", "signs": "agree"}, "of_which_zero_point_kJ_mol": -3.1, "reaction_entropy_at_298_K_J_mol_K": 3.6, "ωB97M-V_reaction_free_energy_at_1_bar_kJ_mol": {"100 °C": 51.0, "200 °C": 51.2, "300 °C": 51.4, "400 °C": 51.7}, "paths": [{"whole_spin": "singlet", "tries": 160, "path": "The lowest found. A lower one may exist.", "stages": [{"saddle_between": "an intermediate with both the old and the new bonds and the products' complex, by descents in DFT", "imaginary_mode_cm-1": "84i", "enthalpy_over_the_free_reactants_at_298_K_kJ_mol": {"ωB97M-V": -2.8, "PW6B95-D3(BJ)": -6.1, "PBE0-D3(BJ)": -2.4, "r²SCAN-D4": 1.7, "range": "7.8 kJ/mol, of values near zero", "signs": "too near zero to tell"}, "of_which_zero_point_kJ_mol": 3.7, "entropy_at_298_K_J_mol_K": -198.3, "parting": ["Pt–C 2.79 Å, order 0.21", "Al–Cl 2.33 Å, order 0.58"], "forming": ["Pt–Cl 2.43 Å, order 0.45", "Al–C 2.01 Å, order 0.85"], "charge_on_the_first_reactants_atoms_e": 0.28, "structure_Å": "Pt 0.00 0.00 0.00; C 0.96 1.49 -1.01; H 0.28 2.34 -1.11; H 1.83 1.80 -0.42; H 1.30 1.18 -2.02; C 2.43 -0.50 1.28; H 3.10 -1.04 1.98; H 3.08 0.16 0.68; H 2.05 -1.29 0.61; C -1.75 -1.14 0.99; H -1.89 -0.56 1.91; C -0.71 -2.03 0.97; H -0.08 -2.09 1.87; C -0.54 -3.14 -0.06; H -1.54 -3.46 -0.40; H -0.10 -4.01 0.44; C 0.34 -2.73 -1.25; H 1.40 -2.90 -0.99; H 0.13 -3.37 -2.12; C 0.21 -1.27 -1.64; H 1.04 -0.91 -2.26; C -1.01 -0.54 -1.75; H -1.00 0.32 -2.42; C -2.39 -1.15 -1.49; H -3.12 -0.65 -2.14; H -2.37 -2.21 -1.81; C -2.85 -1.02 -0.03; H -3.31 -0.03 0.10; H -3.64 -1.76 0.19; Al 1.47 0.51 2.73; C 0.58 -0.65 4.07; H 1.19 -1.53 4.33; H -0.41 -1.03 3.77; H 0.43 -0.09 5.01; C 2.64 1.94 3.39; H 3.54 1.54 3.89; H 2.13 2.58 4.13; H 2.99 2.60 2.58; Cl -0.31 1.66 1.76"}], "lowest_complexes_found": [{"what": "the reactants' complex", "enthalpy_over_the_free_reactants_at_298_K_kJ_mol": {"ωB97M-V": -66.5, "PW6B95-D3(BJ)": -73.8, "PBE0-D3(BJ)": -62.8, "r²SCAN-D4": -59.5, "range": "14.3 kJ/mol, 22% of their mean size", "signs": "agree"}, "entropy_at_298_K_J_mol_K": -198.9, "parting": ["Pt–C 2.05 Å, order 0.98", "Al–Cl 2.18 Å, order 0.93"], "forming": ["Pt–Cl 3.66 Å, order 0.03", "Al–C 2.88 Å, order 0.10"], "other_bonds_between_the_two": ["Pt–Al 2.67 Å, order 0.31"], "charge_on_the_first_reactants_atoms_e": 0.34}]}], "rates": {"°C": [100, 200, 300, 400], "log10_rate_constant_cm3_per_molecule_and_s": {"ωB97M-V": [-16.9, -16.4, -16.2, -16.2], "PW6B95-D3(BJ)": [-16.5, -16.0, -15.9, -15.9], "PBE0-D3(BJ)": [-16.7, -16.4, -16.3, -16.2], "r²SCAN-D4": [-17.2, -16.8, -16.6, -16.5], "range": [0.7, 0.8, 0.7, 0.6]}, "ωB97M-V_log10_chance_per_collision": [-7.3, -6.8, -6.8, -6.7], "ωB97M-V_limited_at_300_°C_by": "a saddle", "ωB97M-V_tunnelling_factor_at_the_highest_saddle": [1.0, 1.0, 1.0, 1.0]}, "doubts": ["Some of these results are doubtful; see the notes after them."], "notes_on_the_results": {"doubts": ["In DFT the singlet path stops at an intermediate, and the rest of the way wasn't followed, so a higher saddle may have been missed.", "Its highest saddle lies below the free reactants in electronic energy, where transition-state theory overstates the rate. No barrier was sought on the way into the complex before it."]}, "run_times": ["search over shapes, conformers and spins, with the learned potential OrbMol-v2, 2 runs (26 to 29 atoms): 125 to 180 s each on 16 vCPUs (AMD EPYC).", "ωB97X-D3(BJ) relaxations and vibrations, and single points in four functionals, in PySCF, 2 runs (26 to 29 atoms): 2,224 to 2,460 s each on 8 vCPUs (AMD EPYC).", "search over shapes, conformers and spins, with the learned potential OrbMol-v2, 2 runs (10 to 13 atoms): 26 to 28 s each on 4 vCPUs (AMD EPYC).", "ωB97X-D3(BJ) relaxations and vibrations, and single points in four functionals, in PySCF, 2 runs (10 to 13 atoms): 141 to 320 s each on 4 vCPUs (AMD EPYC).", "search for a reaction's path, with the learned potential OrbMol-v2, 2 runs (39 atoms): 1,743 to 2,486 s each on 16 vCPUs (AMD EPYC, Intel Xeon).", "ωB97X-D3(BJ) saddle search and vibrations, and single points in four functionals, in PySCF (39 atoms): 14,358 s on 16 vCPUs (AMD EPYC).", "ωB97X-D3(BJ) relaxation of a complex, its vibrations, and single points in four functionals, in PySCF (39 atoms): 7,205 s on 16 vCPUs (AMD EPYC)."]}